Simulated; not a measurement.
{"material": "amorphous Al₆₇Si₃₃ oxide", "family": "silicate, aluminate and oxynitride glasses", "design": {"Al": 67, "Mg": 0, "Sr": 0, "La": 0, "Y": 0, "Sc": 0, "Ta": 0, "Ti": 0, "nitrogen": 0}, "nominal_atomic_percent": {"Al": 25.14, "Si": 12.38, "O": 62.48}, "method": "One small cell of this glass, which a learned potential quenched from the melt. r²SCAN in the DFT code relaxed the atoms without spin, in a cell whose volume the potential had set, and HSE06 was run on the result. A gap lies between a cell's highest filled and lowest empty levels at Γ, so tail and defect states count. The formation energy is from the elements' crystals and O₂ and N₂ molecules, with no correction. The quench is many orders of magnitude faster than any real melt's, and the glass has no hydrogen or pores, so a deposited film may be denser or lighter. This composition may crystallise or unmix when it is really melted.", "check_against_measurements": "None of these values has been checked against measurements.", "atoms_in_the_cell": {"Al": 20, "O": 50, "Si": 10}, "shows_crystalline_order": false, "formation_energy_ev_per_atom": -3.036, "r2scan_gap_ev": 4.635, "hse06_gap_ev": 5.755, "relaxation": {"converged": true, "steps": 6, "energy_change_ev": -0.068, "largest_force_left_ev_per_angstrom": 0.016}, "structure_from_the_learned_potential": {"cubic_cell_side_angstrom": 10.068, "positions_angstrom": {"Al": [[1.199, 2.153, 3.758], [1.38, 0.881, 6.729], [3.22, 0.499, 1.783], [9.175, 2.662, 6.081], [9.268, 8.505, 6.05], [9.573, 4.486, 9.913], [1.335, 5.312, 2.367], [7.859, 4.618, 4.481], [0.796, 2.55, 1.21], [8.221, 5.674, 1.896], [8.35, 7.943, 3.257], [7.888, 8.643, 0.139], [8.18, 2.359, 3.038], [4.266, 5.686, 1.563], [1.556, 8.682, 8.099], [5.744, 0.793, 9.722], [5.501, 4.381, 6.865], [3.113, 1.193, 9.373], [4.601, 1.185, 6.752], [3.461, 10.052, 4.49]], "O": [[1.338, 3.974, 0.097], [9.852, 1.864, 2.671], [1.499, 5.342, 6.497], [8.3, 7.639, 1.557], [9.729, 8.463, 4.277], [5.49, 7.509, 5.1], [7.615, 9.001, 5.987], [5.247, 2.745, 6.619], [3.003, 0.898, 5.993], [0.981, 8.362, 2.157], [7.249, 7.499, 9.081], [2.686, 7.619, 7.275], [4.6, 9.966, 2.942], [2.503, 1.047, 3.379], [9.165, 4.481, 5.789], [0.495, 9.389, 6.76], [2.554, 6.415, 1.425], [9.906, 5.336, 1.451], [7.848, 5.167, 0.182], [1.159, 7.874, 9.596], [9.436, 6.947, 6.678], [6.281, 4.984, 5.288], [5.615, 6.29, 0.678], [1.964, 0.33, 8.343], [5.181, 10.047, 5.46], [6.889, 1.367, 2.526], [7.877, 4.072, 2.745], [9.363, 2.621, 0.096], [4.532, 5.721, 3.326], [2.442, 8.619, 4.425], [6.406, 9.554, 0.844], [9.249, 1.825, 7.622], [1.532, 3.594, 2.755], [1.179, 6.328, 3.778], [3.089, 2.783, 8.638], [6.1, 5.225, 8.223], [8.016, 6.285, 3.675], [3.151, 8.992, 0.912], [3.823, 4.206, 0.779], [3.099, 5.368, 8.583], [4.413, 1.253, 0.671], [1.952, 1.336, 0.772], [8.014, 2.629, 4.784], [8.849, 10.007, 9.613], [4.098, 5.549, 6.141], [0.661, 2.007, 5.469], [7.058, 1.761, 9.205], [9.67, 4.841, 8.258], [6.888, 9.019, 3.534], [4.658, 0.5, 8.364]], "Si": [[5.05, 6.002, 4.796], [1.964, 7.928, 0.914], [9.975, 5.478, 6.848], [2.803, 6.039, 7.149], [8.642, 1.489, 9.132], [1.193, 7.926, 3.725], [2.879, 4.072, 9.564], [6.645, 6.052, 9.496], [6.122, 10.062, 2.404], [6.278, 8.9, 5.153]]}}, "structure_relaxed_by_dft": {"cubic_cell_side_angstrom": 10.068, "positions_angstrom": {"Al": [[1.195, 2.164, 3.766], [1.403, 0.878, 6.728], [3.21, 0.525, 1.782], [9.16, 2.655, 6.094], [9.285, 8.488, 6.042], [9.584, 4.51, 9.918], [1.351, 5.298, 2.348], [7.843, 4.604, 4.484], [0.792, 2.555, 1.209], [8.202, 5.659, 1.898], [8.364, 7.925, 3.255], [7.891, 8.65, 0.14], [8.167, 2.359, 3.038], [4.279, 5.687, 1.55], [1.549, 8.672, 8.099], [5.725, 0.824, 9.739], [5.49, 4.383, 6.888], [3.105, 1.195, 9.377], [4.617, 1.191, 6.767], [3.471, 10.05, 4.485]], "O": [[1.343, 4.002, 0.123], [9.845, 1.87, 2.683], [1.495, 5.303, 6.48], [8.308, 7.647, 1.555], [9.743, 8.446, 4.275], [5.482, 7.509, 5.111], [7.625, 8.977, 5.982], [5.28, 2.743, 6.619], [3.023, 0.9, 5.988], [0.986, 8.35, 2.15], [7.271, 7.503, 9.072], [2.643, 7.605, 7.239], [4.6, 9.957, 2.934], [2.492, 1.04, 3.384], [9.154, 4.475, 5.796], [0.492, 9.4, 6.754], [2.569, 6.423, 1.427], [9.892, 5.33, 1.474], [7.85, 5.175, 0.177], [1.178, 7.851, 9.591], [9.475, 6.945, 6.692], [6.27, 4.979, 5.299], [5.638, 6.314, 0.693], [1.963, 0.32, 8.338], [5.201, 10.05, 5.456], [6.89, 1.348, 2.524], [7.835, 4.069, 2.751], [9.355, 2.634, 0.11], [4.541, 5.725, 3.324], [2.456, 8.609, 4.415], [6.397, 9.558, 0.831], [9.209, 1.838, 7.64], [1.544, 3.584, 2.75], [1.192, 6.309, 3.771], [3.07, 2.78, 8.631], [6.09, 5.233, 8.236], [8.025, 6.274, 3.673], [3.143, 9.023, 0.902], [3.848, 4.212, 0.754], [3.091, 5.369, 8.57], [4.393, 1.292, 0.675], [1.941, 1.341, 0.766], [8.007, 2.633, 4.789], [8.839, 10.024, 9.617], [4.093, 5.539, 6.141], [0.661, 2.008, 5.486], [7.039, 1.787, 9.217], [9.682, 4.837, 8.257], [6.896, 9.007, 3.529], [4.65, 0.512, 8.377]], "Si": [[5.046, 5.992, 4.798], [1.979, 7.935, 0.913], [9.982, 5.462, 6.844], [2.784, 6.028, 7.132], [8.617, 1.508, 9.155], [1.21, 7.909, 3.706], [2.873, 4.076, 9.555], [6.648, 6.066, 9.498], [6.124, 10.048, 2.39], [6.288, 8.895, 5.15]]}}, "run_times": ["a learned potential's quench at 7 K/ps in LAMMPS, 4 melts to a run, 4 runs (397 to 400 atoms): 4,119 to 4,486 s each on 4 vCPUs (AMD EPYC).", "a learned potential's quench of 6 small cells in LAMMPS (80 atoms): 161 s on 4 vCPUs (Intel Xeon).", "r²SCAN relaxation, 6 runs (80 atoms): 19 to 34 s each on 16 vCPUs (AMD EPYC, Intel Xeon).", "r²SCAN single point, 6 runs (80 atoms): 5 to 8 s each on 16 vCPUs (AMD EPYC, Intel Xeon).", "HSE06 single point, 6 runs (80 atoms): 10 to 19 s each on 16 vCPUs (AMD EPYC, Intel Xeon)."]}